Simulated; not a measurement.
{"formula": "SrCuCmSe3", "space_group": "Cmcm", "property": "magnetic ordering temperature, exchange couplings and magnons", "method": {"name": "r²SCAN+rVV10 fit to collinear orders' energies, with a classical Monte Carlo", "program": "The DFT code and UppASD 6.0.2", "known_error": "Our tests had too few crystals with such spins to give its error."}, "notes": ["The couplings are from the energies of collinear orders, with the relaxed crystal held. 12 runs were made, in cells of up to 24 atoms. The k-meshes have 20 to 48 points.", "The Curie–Weiss temperature is much rougher than an ordering temperature, and can have the wrong sign where couplings compete.", "With the same couplings, quantum spins S would have mean-field and Curie–Weiss temperatures (S + 1)/S times as large as these classical ones.", "The remaining notes are on the crystal's structure and ground state.", "Nearly all the compounds of Cm from which the hull is built are copies of like elements' compounds, so a missing competing phase is likelier than usual.", "The gap in r²SCAN+rVV10 is typically 20 to 30% too narrow, by our tests.", "With spin–orbit coupling a gap in r²SCAN+rVV10 is usually too narrow, so it needn't be nearer the real one than the gap without.", "r²SCAN+rVV10 can choose the wrong magnetic order, or give one to a crystal that really has none."], "caution": "Some of these results are doubtful; see the notes after them.", "values": {"neel_temperature_K": null}, "structure": {"cell": {"a": 4.108, "b": 13.463, "c": 10.743}, "sites": [["Sr", "4c", 0, 0.2498, 0.25], ["Cu", "4c", 0, 0.5292, 0.25], ["Cm", "4a", 0, 0, 0], ["Se", "4c", 0, 0.9222, 0.25], ["Se", "8f", 0, 0.3585, 0.5711]], "relaxed_in": "r²SCAN+rVV10", "starting_structure": "a guess, made by putting other elements into another crystal's structure, with its cell estimated from like compounds, by learned potentials and a fit to DFT's volumes"}, "ground_state": {"method": "r²SCAN+rVV10", "program": "dft", "energy_above_hull_meV_per_atom": 0, "magnetic_order": "antiferromagnetic"}, "notes_on_the_results": {"notes": ["Because of the f moments of Cm, none of the figures below is given as a value.", "They are fitted to E = −Σ J e·e over pairs of unit vectors, so a positive J favours parallel spins. There are 4 couplings, out to 7.0 Å, which take in those of longer bonds. The model lacks a coupling between spins two steps apart along a row of neighbours, at 8.2 Å, which no order in a merely doubled cell can show. The fit misses the energies by 0.06 meV per spin, where those energies span 4.0 meV per spin. So large a misfit could hide weak couplings that matter, so the results are rough. The spins are Cm 7.0 μB, by the orders' net moments. Spin–orbit coupling is left out, and the functional describes the f moments of Cm badly, so what follows may be far from the truth.", "The chief couplings in meV, each with the first atom's number of such neighbours and how their spins lie: Cm–Cm −0.94 (2 at 4.11 Å, opposed), −0.98 (2 at 5.37 Å, opposed), −0.13 (4 at 6.76 Å, parallel), −0.06 (4 at 7.04 Å, half opposed).", "All of one atom's couplings add up to: Cm +3.31 meV. In such a sum each counts as positive where it favours this order. In the model, parallel spins lie 3.9 meV per spin above this order, with the structure held.", "This order isn't quite stable in the model, but cooling it in UppASD finds nothing that is lower by a thousandth of its energy.", "In a classical Monte Carlo (UppASD) it orders at 3.4 K, against 13 K in mean field. In two directions or three the order has next to no stiffness against a slow twist, since its couplings are weak there, or cancel. The Monte Carlo's figure then rests on what little holds the order together, and on the shape of the sample that was simulated, so it isn't given as a value. Whether and where the real crystal orders would also depend on quantum fluctuations and on the anisotropy, which is left out. The Curie–Weiss temperature is −18 K for these classical spins.", "Magnons, by UppASD's linear spin-wave theory without anisotropy: their band is 0.98 meV wide, and long waves travel at 0.55 km/s in the fastest direction. The long waves' speed in the slowest direction couldn't be settled.", "The remaining notes are on the crystal's structure and ground state.", "The ground state's band edges weren't searched for again with spin–orbit coupling, so its gap with that may be too wide."]}, "run_times": {"this_property": ["r²SCAN+rVV10 single point, 10 runs (24 atoms, spin-polarised): from 42 s to 90 s (both of those: 20 k-points) on 16 vCPUs (Intel Xeon), summing to 11 min.", "r²SCAN+rVV10 single point, 2 runs (12 atoms, 48 k-points, spin-polarised): 2.5 to 2.8 min each on 4 vCPUs (Intel Xeon).", "UppASD, classical Heisenberg Monte Carlo temperature scan with the model's ground state and spin waves (4 spins and 24 couplings per cell, supercells of some thousands of spins): 32 s on 16 vCPUs (AMD EPYC).", "Together these used 3.6 vCPU-hours."]}}